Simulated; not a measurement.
{"film": "amorphous In–Ga–Sn oxide (In:Ga:Sn = 1:1:1)", "defect": "an oxygen vacancy", "series": "Oxygen vacancies in amorphous In–Ga–Sn oxide (In:Ga:Sn = 1:1:1), from site to site", "method": "Plane-wave PAW DFT in our DFT code, at the one k-point (¼, ¼, ¼) and at the film's own fixed lattice. r²SCAN found the structures, with the middle of a smooth cutoff at 330 eV in the searches and then at 540 eV. HSE06, DD-PBE0 and HISS are single points at those structures, at 510 eV. DD-PBE0 has 1/ε∞ = 0.269 of exact exchange, by the film's calculated ε∞, and HISS is a double range-separated hybrid. An even number of electrons was relaxed without spin, and then tested for a lower magnetic state in r²SCAN, but in the hybrids only at saddles with a narrow gap. \"HSE06, relaxed\" is no single point, but has each structure converged again in HSE06. At each charge DFT relaxed starting structures about the site, and for a full shell that stayed there a learned potential proposed more. The lowest form at the site was taken, which needn't be the lowest in the cell. Where hops were searched, it then settled, step by step, into any lower minimum that it reaches with its electrons kept, either over less than 0.2 eV or, if that minimum is no hop away, by a way no higher than its lowest hop. Values are for the settled form unless they say otherwise. A vacancy lies at that O site of the perfect film which is left over when all O are matched to those by the least movement, so it can move while trapped electrons stay on some of the same metals. An ionised one often settles at another site, and its main level then includes that move. Annealing, which wasn't done, would let an ionised one find lower sites and the glass close up further about it, and so raise its levels. Where no other start held two electrons, some moved metals or an O by 1 to 3 Å to make room for them, and how fast such a form arises is unknown. A hop moves an O or H by over 1.5 Å to another site, or changes what an H is bonded to. It keeps any trapped electrons at every minimum and saddle on its way, and in r²SCAN has a barrier back of at least 0.15 eV. Its barrier is r²SCAN's highest saddle over the start, with no zero-point energy or correction for images. Where it has several, those within 0.1 eV of that one were tested too, and some lower ones, as where its prefactor is large. Its rate adds the waiting time over any of them that lengthens the wait by a quarter or more in some method. An untested one may still be the slowest. A rate is along that one way, and counts no time in any minimum but the start. A hop's end may fall further. A single hop may be undone, so these aren't the activation energies of diffusion. Climbing-image nudged elastic bands (NEBs) ran towards the likeliest neighbouring minima. A saddle was sought at each hump, and any that converged was relaxed down both sides, until saddles, or NEBs with no hump, joined the two ends, or a few rounds had run. The lowest hops found are given, with each sort of end in turn. Rates are from harmonic transition-state theory with quantum modes and no thermal expansion, times Skodje and Truhlar's tunnelling factor for a parabolic barrier. A prefactor is one saddle's rate divided by exp(−barrier/kT), so it includes the zero-point energy, which the barrier leaves out. Every method's rate has r²SCAN's prefactor, in which any other mode within 15 cm⁻¹ of zero counts as 15. The modes are the whole cell's, at the lower cutoff. Structures and charges are r²SCAN's. A metal counts as bonded to O and to H within 2.65 and 2.45 Å for In, 2.35 and 2.2 Å for Ga and 2.6 and 2.35 Å for Sn. A bond to O is broken or made if it passes that by 0.15 Å on both sides. Coordinates are in Å from the O, the vacant site, the H or the middle of two H.", "film's_making": "The film is modelled by 6 cubic and periodic cells of 152 atoms, with no surface and no hydrogen of their own. They're fully oxidised (In at +3, Ga at +3, Sn at +4), so no cation dopes them, and they have no carriers. A learned potential cooled each from a melt, at 30 K/ps from 1,900 to 700 K, at no pressure. Its cations began mixed at random, and cells so small can't show whether they would separate. r²SCAN relaxed the cells to zero pressure, though a cube keeps a shear stress, mostly of 1 to 2 GPa, and aged them: it put a vacancy (neutral, and +2) or a proton at each O, or a hydride beside each metal atom, relaxed, undid that and relaxed again, and kept forms that were over 0.04 eV lower with no O–O or metal–metal bond. A wider search can still find lower ones. A sputtered or ALD film isn't made so, and its structure may differ.", "known_errors": "A random sample of defects was repeated, across some tens of amorphous oxides of In or Sn with various other cations. At the same structures, 55 r²SCAN barriers differed in VASP by 0.04 eV (root mean square; 5% of their mean). Against the RPA at the same structures, 227 barriers differed by 14% of their mean in r²SCAN, 8% in HSE06, 7% in DD-PBE0 and 18% in HISS (root mean squares). On average r²SCAN's were 7% lower, and HISS's 7% higher. The following tests are of the same methods in amorphous In–Ga–Zn oxides, and not in this film. At 34 sites r²SCAN's search was repeated with twice the effort and another seed. Of their 50 lowest barriers, 37 stayed within 0.05 eV. The rest moved by a median of 24%, and three several-fold, mostly as the defect began in another form. At the full cutoff and with opposite finite differences, 12 hops' r²SCAN prefactors moved by 0.08 of a decade (root mean square; 20%), but the harmonic approximation itself wasn't tested. Converged again in cells eight times as large, in r²SCAN at the lower cutoff, 61 barriers moved by 0.10 eV (root mean square; 12% of their mean), and most where the defect rearranges the film widely. Nine more had saddles whose filled level lay over r²SCAN's conduction edge or within 0.3 eV of it, and at least four of those ionised. Even with their electrons kept at the defect, the nine fell by 25% on average (17% in HSE06 at those structures), and two by over 75%. ", "lab_check": "Nothing that this method gives for defects in this film has been checked against measurements. Against six measured amorphous oxides with Sn or Mg, HSE06's gaps were on average 31% too narrow, and HISS's and DD-PBE0's 12 and 15% off (root mean squares). What follows is of the same method in oxides of In, Ga and Zn alone. We found no measured barrier or rate that is known to be this defect's, so these values are unchecked. Models of films' anneals and transistors' drift that were built on like calculations have missed their tests against measurements.", "cell": {"atoms": "In19 Ga19 Sn19 O95", "side_Å": 12.5, "film's_density_g/cm³": 6.24}, "site": "cell 6, site 113 (Ga2Sn), an O that was chosen at random, apart from its cell's others, but its defect then led to a lower form of the cell, in which it needn't be a typical one", "charges": [{"charge": "+2", "start": {"vacant_O_site_in_the_perfect_film,_which_isn't_the_chosen_one": {"its_metals_(and_how_many_O_each_has)": "Sn at 2.06 Å (6 O), In at 2.17 Å (6 O), In at 2.38 Å (6 O), In at 2.39 Å (6 O)", "Bader_charge_e": -1.29, "electron's_potential_energy_over_the_mean_at_O_eV": 0.62}}, "search": "29 relaxations at neighbouring places, 58 NEBs and 60 saddles", "hops": [{"hop": "the vacancy moves", "saddles_on_the_way": 1, "at_the_highest": "a rearrangement on the way", "film's_change": {"furthest_move": "O by 1.53 Å", "move_over_0.5_Å": "7 O, 1 In and 1 Ga", "bonds_broken": "2 In–O, 2 Ga–O and 2 Sn–O", "bonds_made": "2 In–O, 1 Ga–O and 2 Sn–O"}, "saddle": {"its_unstable_mode_moves_most": "O", "moving_O's_metals": "In at 2.13 Å (5 O), In at 2.17 Å (5 O), In at 2.18 Å (6 O)", "atoms_within_3.5_Å_of_the_moving_O_xyz": "O 0.00 0.00 0.00; In -0.83 -1.43 -1.34; In 1.82 -0.98 0.64; In -0.11 2.18 0.02; O 2.36 1.07 0.59; O -2.06 1.59 0.63; O 0.87 -2.53 -0.39; Sn -2.10 -0.05 1.86; O -2.08 0.07 -2.08; O 0.08 2.11 -2.15; Sn 1.41 0.65 -2.64; O 1.20 -1.05 2.65; O -2.94 -0.96 0.25; O 0.37 -1.18 -3.06; Ga -3.07 0.91 -0.81; O 0.31 2.53 2.28", "imaginary_wavenumber_cm⁻¹": 150}, "end": {"metals_about_the_emptied_site": "In2Ga"}, "end_over_the_start_eV": {"r²SCAN": 0.59, "HSE06": 0.64, "DD-PBE0": 0.66, "HISS": 0.8, "HSE06, relaxed": 0.63}, "barrier_eV": {"r²SCAN": 0.84, "HSE06": 0.9, "DD-PBE0": 0.92, "HISS": 1.03, "HSE06, relaxed": 0.91}, "barrier's_range_across_methods": {"eV": 0.19, "percent_of_their_mean": 21}, "zero-point_change_eV": -0.04, "rates": {"100 °C": {"prefactor_THz": 41.0, "log10_of_the_rate_per_second": {"r²SCAN": 2.3, "HSE06": 1.4, "DD-PBE0": 1.2, "HISS": -0.3, "HSE06, relaxed": 1.4}, "range_in_decades": 2.6}, "250 °C": {"prefactor_THz": 37.0, "log10_of_the_rate_per_second": {"r²SCAN": 5.5, "HSE06": 4.9, "DD-PBE0": 4.7, "HISS": 3.7, "HSE06, relaxed": 4.8}, "range_in_decades": 1.8}, "400 °C": {"prefactor_THz": 35.0, "log10_of_the_rate_per_second": {"r²SCAN": 7.3, "HSE06": 6.8, "DD-PBE0": 6.7, "HISS": 5.8, "HSE06, relaxed": 6.8}, "range_in_decades": 1.4}}}, {"hop": "the vacancy moves", "saddles_on_the_way": 1, "film's_change": {"furthest_move": "O by 2.40 Å", "move_over_0.5_Å": "3 O", "bonds_broken": "2 In–O and 1 Sn–O", "bonds_made": "2 In–O and 1 Sn–O"}, "saddle": {"its_unstable_mode_moves_most": "O", "moving_O's_metals": "Sn at 1.98 Å (6 O), In at 2.06 Å (5 O)", "atoms_within_3.5_Å_of_the_moving_O_xyz": "O 0.00 0.00 0.00; Sn 1.76 -0.62 -0.68; In -0.92 1.32 1.29; Ga -0.68 -1.93 1.22; O -1.69 -0.56 1.92; O 0.88 -2.45 0.42; Sn -0.65 1.66 -2.01; O 0.09 2.71 -0.37; O 0.67 0.30 -2.67; O 2.90 0.94 -1.20; O -1.75 -1.53 -2.36; O 1.93 -2.09 -1.96; O 3.23 -1.14 0.69", "imaginary_wavenumber_cm⁻¹": 131}, "end": {"metals_about_the_emptied_site": "In2Sn"}, "end_over_the_start_eV": {"r²SCAN": 0.76, "HSE06": 0.87, "DD-PBE0": 0.89, "HISS": 1.05, "HSE06, relaxed": 0.87}, "barrier_eV": {"r²SCAN": 0.93, "HSE06": 1.0, "DD-PBE0": 1.02, "HISS": 1.16, "HSE06, relaxed": 1.0}, "barrier's_range_across_methods": {"eV": 0.24, "percent_of_their_mean": 23}, "zero-point_change_eV": -0.05, "rates": {"100 °C": {"prefactor_THz": 64.0, "log10_of_the_rate_per_second": {"r²SCAN": 1.3, "HSE06": 0.3, "DD-PBE0": 0.0, "HISS": -1.9, "HSE06, relaxed": 0.3}, "range_in_decades": 3.2}, "250 °C": {"prefactor_THz": 54.0, "log10_of_the_rate_per_second": {"r²SCAN": 4.8, "HSE06": 4.1, "DD-PBE0": 3.9, "HISS": 2.5, "HSE06, relaxed": 4.1}, "range_in_decades": 2.3}, "400 °C": {"prefactor_THz": 50.0, "log10_of_the_rate_per_second": {"r²SCAN": 6.8, "HSE06": 6.2, "DD-PBE0": 6.1, "HISS": 5.0, "HSE06, relaxed": 6.2}, "range_in_decades": 1.8}}}, {"hop": "the vacancy moves", "saddles_on_the_way": 1, "film's_change": {"furthest_move": "O by 2.44 Å", "move_over_0.5_Å": "4 O and 1 In", "bonds_broken": "2 Ga–O and 1 Sn–O", "bonds_made": "2 In–O and 2 Sn–O"}, "saddle": {"its_unstable_mode_moves_most": "O", "moving_O's_metals": "In at 2.02 Å (5 O), In at 2.05 Å (6 O), Sn at 2.56 Å (6 O)", "atoms_within_3.5_Å_of_the_moving_O_xyz": "O 0.00 0.00 0.00; In 0.56 -1.87 0.55; In 0.92 0.58 -1.74; Ga -2.38 -0.36 0.08; O -1.93 1.46 0.30; Sn -0.51 1.83 1.72; O -1.63 -1.54 1.31; O 2.63 -0.42 -0.73; O -0.15 0.34 2.99; O -0.55 2.11 -2.21; O -2.55 -1.24 -1.51; O 2.19 2.23 -0.98; O -0.15 3.37 0.40; O 2.05 -1.80 2.03; O -0.20 -0.35 -3.38", "imaginary_wavenumber_cm⁻¹": 126}, "end": {"metals_about_the_emptied_site": "In2Sn"}, "end_over_the_start_eV": {"r²SCAN": 1.32, "HSE06": 1.45, "DD-PBE0": 1.46, "HISS": 1.6, "HSE06, relaxed": 1.45}, "barrier_eV": {"r²SCAN": 1.64, "HSE06": 1.68, "DD-PBE0": 1.68, "HISS": 1.75, "HSE06, relaxed": 1.7}, "barrier's_range_across_methods": {"eV": 0.11, "percent_of_their_mean": 6}, "zero-point_change_eV": -0.01, "rates": {"100 °C": {"prefactor_THz": 95.0, "log10_of_the_rate_per_second": {"r²SCAN": -8.1, "HSE06": -8.8, "DD-PBE0": -8.8, "HISS": -9.6, "HSE06, relaxed": -8.9}, "range_in_decades": 1.5}, "250 °C": {"prefactor_THz": 110.0, "log10_of_the_rate_per_second": {"r²SCAN": -1.7, "HSE06": -2.2, "DD-PBE0": -2.2, "HISS": -2.8, "HSE06, relaxed": -2.3}, "range_in_decades": 1.0}, "400 °C": {"prefactor_THz": 110.0, "log10_of_the_rate_per_second": {"r²SCAN": 1.8, "HSE06": 1.5, "DD-PBE0": 1.4, "HISS": 1.0, "HSE06, relaxed": 1.4}, "range_in_decades": 0.8}}}]}, {"charge": "0", "start": {"vacant_O_site_in_the_perfect_film": {"its_metals_(and_how_many_O_each_has)": "Ga at 1.90 Å (4 O), Ga at 1.92 Å (4 O), Sn at 2.10 Å (5 O)", "Bader_charge_e": -1.32, "electron's_potential_energy_over_the_mean_at_O_eV": -0.7}, "trapped_electrons": {"of_the_highest_filled_level": "Sn with 3 O has 26% (and gains 0.87 e), Ga with 4 O has 10% (and gains 0.25 e)", "closest_of_those_metals": "Sn–Ga at 2.79 Å, against 3.43 in the perfect film"}}, "search": "13 relaxations at neighbouring places, 17 NEBs and 21 saddles", "ionising": "It can give electrons to the conduction band. In r²SCAN the lowest such way found has its top 0.74 eV over the start. That is only an upper bound, and has no rate, since the band lies well over its true edge at this k-point. That way is lower than any hop that was found at this charge, so in r²SCAN it would probably ionise first.", "hops": [{"hop": "the vacancy moves", "saddles_on_the_way": 2, "at_the_highest": "a rearrangement on the way", "film's_change": {"furthest_move": "O by 3.63 Å", "move_over_0.5_Å": "2 O, 2 Ga and 1 Sn", "bonds_broken": "2 In–O, 3 Ga–O and 1 Sn–O", "bonds_made": "3 Ga–O and 2 Sn–O"}, "saddle": {"its_unstable_mode_moves_most": "O", "moving_O's_metals": "Ga at 1.87 Å (4 O), Ga at 1.87 Å (4 O), In at 2.38 Å (6 O)", "atoms_within_3.5_Å_of_the_moving_O_xyz": "O 0.00 0.00 0.00; Ga -0.98 -1.38 0.78; Ga 1.21 1.34 -0.51; In -1.21 1.64 1.24; Sn -0.83 0.63 -2.39; O -1.54 1.96 -0.97; O -2.40 -0.26 1.20; O 0.81 2.41 0.93; O 0.28 -2.30 1.69; O 2.92 0.67 -0.56; O -1.75 -2.72 -0.22; O -1.01 -1.38 -2.81; Sn 1.73 -1.42 2.58", "imaginary_wavenumber_cm⁻¹": 212}, "end": {"trapped_electrons": {"of_the_highest_filled_level": "Sn with 4 O has 29% (and gains 0.90 e)"}, "metals_about_the_emptied_site": "InGaSn"}, "end_over_the_start_eV": {"r²SCAN": 0.17, "HSE06": 0.25, "DD-PBE0": 0.29, "HISS": 0.4, "HSE06, relaxed": 0.22}, "barrier_eV": {"r²SCAN": 1.24, "HSE06": 1.55, "DD-PBE0": 1.7, "HSE06, relaxed": 1.55}, "barrier's_range_across_methods": {"eV": 0.46, "percent_of_their_mean": 30}, "zero-point_change_eV": -0.11, "rates": {"100 °C": {"prefactor_THz": 12000.0, "log10_of_the_rate_per_second": {"DD-PBE0": -6.9}}, "250 °C": {"prefactor_THz": 8200.0, "log10_of_the_rate_per_second": {"DD-PBE0": -0.5}}, "400 °C": {"prefactor_THz": 7000.0, "log10_of_the_rate_per_second": {"DD-PBE0": 3.1}}}, "notes": ["At the saddle, in HISS, the electrons lie in the conduction band, so there is no value.", "At the saddle, in r²SCAN, HSE06 and relaxed HSE06, the highest filled level lies over the conduction edge or within 0.3 eV of it, so in a larger cell the band may take its electrons.", "At the saddle, in HISS, two electrons are unpaired, though the structure was found without spin.", "At the saddle, the program warns of gap_may_close in HISS.", "At the end, in r²SCAN, the highest filled level lies over the conduction edge or within 0.3 eV of it, so in a larger cell the band may take its electrons.", "Its prefactor is unusually large, as the modes are much softer at the saddle. The harmonic rate may be too high, or another of its saddles may limit it."]}], "notes": ["The search went on past any minimum in which its electrons stayed on the same two metals, or in the same lone pair of a Sn, Sb or Ge, and counted that as its own site."]}], "note_on_the_runs": "A run of rough relaxations has up to four, with the time of all and the steps of the longest.", "run_times": ["rough r²SCAN relaxations of a search, in our DFT code, 24 runs (151 atoms): 75 to 1,653 s each on 4 vCPUs (AMD EPYC, AMD EPYC 9755, Intel Xeon).", "rough r²SCAN bands, with their saddles and descents, in our DFT code, 153 runs (151 atoms): 134 to 5,278 s each on 4 vCPUs (AMD EPYC, AMD EPYC 9755, Intel Xeon).", "r²SCAN saddle search and single point, in our DFT code, 5 runs (151 atoms): 305 to 646 s each on 8 vCPUs (AMD EPYC, Intel Xeon).", "single points in HSE06, DD-PBE0, HISS, with the search for lower states, in our DFT code, 8 runs (151 atoms): 37 to 257 s each on one H100.", "HSE06 saddle search and single point, in our DFT code, 4 runs (151 atoms): 30 to 42 s each on one H100.", "r²SCAN relaxation and single point, in our DFT code, 4 runs (151 atoms): 232 to 427 s each on 8 vCPUs (Intel Xeon).", "HSE06 relaxation and single point, in our DFT code, 4 runs (151 atoms): 24 s each on one H100.", "the whole cell's rough r²SCAN force constants, by finite differences, in our DFT code, 6 runs (151 atoms): 141 to 169 s each on one H100."]}